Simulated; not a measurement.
{"material": "P6₃mc AlN(10-10) on Fm-3m NaI(100)", "family": "junctions of semiconductors and insulators", "design": {"substrate": "NaI", "film": "AlN", "fit": 1}, "method": "One abrupt interface between two stoichiometric slabs in vacuum, at 0 K, with the film strained to the substrate. Indices are on the axes of each space group's standard setting. Each crystal was relaxed beforehand in r²SCAN+rVV10 in VASP. The learned potential PET-MAD ranked its faces and endings, and with D3 chose the arrangement, and but for magnetic metals and some other magnets set the film's thinning and inner displacements and each slab's far face, which DFT holds as they are. r²SCAN+rVV10 in our DFT code (PAW, 480 eV, dipole correction) relaxed up to 6 Å on each side of the interface, and the same atoms of each slab alone, for up to three pairs of endings. The values are those of the pair with the highest work of separation less the cost of its two cuts, which is the potential's less what the bare slabs gain in DFT. Band edges are those of the unstrained bulk crystals in HSE06, plus any spin–orbit shift from r²SCAN in VASP, lined up by the atoms' potentials in each slab's middle, and followed to the interface along any field there.", "check_against_measurements": {"summary": "The valence offsets were compared with published measurements on 103 pairs, whatever face was measured, and the conduction offsets on 40, many of them derived from measured gaps. They were 0.91 and 0.93 eV off (root mean square). Half of the valence offsets were within 0.38 eV, but 19 missed by over 1 eV, and the worst by 3.9 eV. Sorted afterwards, those with a face that is said to be made neutral by a partly filled plane, or with a warning of a field, did no better than predicting no change, and those with a gap of over 6 eV were about 1.2 eV off. The work and the dipole are unchecked. About a fifth of the library was added after this comparison: most of its magnets, ordered alloys and semimetals, every crystal of over 24 atoms, and those with Pr, Nd or a noble gas.", "properties": {"valence offset": {"bar": "missed, with a mean error in a change of 0.92 eV, against a bar of 0.35 and 1.76 for predicting no change", "least_change_taken_as_resolved": "0.95 eV"}, "conduction offset": {"bar": "missed, with a mean error in a change of 0.70 eV, against a bar of 0.35 and 1.42 for predicting no change", "least_change_taken_as_resolved": "0.95 eV"}}}, "known_limit": "Our DFT code often warns that a k-mesh, which is shifted off Γ, lacks the crystal's symmetry. For 107 bulk crystals with that warning, the HSE06 gaps were within 0.1 eV of VASP's. Its effect on the slabs is untested.", "warnings": ["Nothing tests how far the two crystals would react in time, or whether this interface could be grown. Other faces, endings or oxygen contents can give very different values."], "substrate": {"formula": "NaI", "space_group": "Fm-3m", "lattice_lengths_A": [6.381, 6.381, 6.381], "face": "(100)", "cells_in_the_ending": 1, "outer_planes_before_relaxing": "NaI, NaI at 3.2 Å", "on_the_relaxed_bare_face": "each element's outermost atom lies at a depth of 0.0 Å for I and 0.2 Å for Na", "hse06_gap_eV": 4.47, "r2scan_rvv10_gap_without_spin_orbit_coupling_eV": 4.49, "spin_orbit_coupling_included": true, "bare_ionisation_energy_eV": 6.14, "bare_electron_affinity_eV": 1.68}, "film": {"formula": "AlN", "space_group": "P6_3mc", "lattice_lengths_A": [3.102, 3.102, 4.972], "face": "(10-10)", "cells_in_the_ending": 1, "outer_planes_before_relaxing": "AlN, AlN at 0.9 Å, AlN at 2.7 Å", "on_the_relaxed_bare_face": "each element's outermost atom lies at a depth of 0.0 Å for N and 0.2 Å for Al", "note": "The lattice lengths are the unstrained crystal's, and the bare levels the strained film's.", "hse06_gap_eV": 5.64, "r2scan_rvv10_gap_without_spin_orbit_coupling_eV": 4.88, "spin_orbit_coupling_included": false, "bare_ionisation_energy_eV": 6.8, "bare_electron_affinity_eV": 1.15}, "fit": "4 cells of AlN(10-10) on 3 of NaI(100), with [1-210] along [001], in 61.1 Å² and 148 atoms; the film is strained by +2.9% and −3.7% in the plane and +0.2% along its normal", "values": {"valence_offset_eV": -0.01, "conduction_offset_eV": 1.17, "work_of_separation_J_per_m2": 0.43, "shortest_distance_across_A": 2.47, "interface_dipole_eV": 0.64, "alignment": "between types I and II, as the two valence edges are nearly level"}, "standard_errors": {}, "definitions": {"valence_offset_eV": "The film's valence edge less the substrate's.", "conduction_offset_eV": "The film's conduction edge less the substrate's.", "work_of_separation_J_per_m2": "The energy to part the interface into two relaxed slabs, with the film still strained.", "shortest_distance_across_A": "The shortest distance between an atom of the substrate and one of the film.", "interface_dipole_eV": "How far joining raises the film's levels against the substrate's, from where a common vacuum level puts them."}, "search": ["the learned potential PET-MAD, with D3's dispersion, relaxed 32 placings, and has a work of separation of 0.50 J/m² for this one", "NaI ends, before relaxing and in one cell of its face, in NaI, NaI at 3.2 Å", "AlN ends, before relaxing and in one cell of its face, in AlN, AlN at 0.9 Å, AlN at 2.7 Å"], "other_endings": [], "bonding": "shortest distance across 2.47 Å (N–Na, the film's atom first); contacts within 1.17 times their covalent radii and 0.7 Å of both atoms' shortest: N–Na 3.3 per nm² at 2.47–2.52 Å, Al–I 3.3 per nm² at 2.85–3.03 Å, Al–Na 3.3 per nm² at 3.11–3.17 Å", "structure": {"cell_A": [[4.512, 4.512, 0.0], [-9.024, 4.512, 0.0], [0.0, 0.0, 50.4]], "symbols": "Na I Na I Na I Na I Na I Na I Na I Na I Na I Na I Na I Na I Na I Na I Na I Na I Na I Na I Al N Al N Al N Al N Al N Al N Al N Al N Al N Al N Al N Al N Al N Al N Al N Al N Al N Al N Al N Al N Al N Al N Al N Al N Al N Al N Al N Al N Al N Al N Al N Al N Al N Al N Al N Al N Al N Al N Al N Al N Al N Al N Al N Al N Al N Al N Al N Al N Al N Al N Al N Al N Al N Al N Al N Al N", "substrate_atoms": 36, "positions_from_the_learned_potential_A": [[-2.25, 6.77, 7.55], [-4.51, 4.51, 7.38], [-4.5, 4.52, 10.59], [-2.25, 6.77, 10.65], [-2.26, 6.77, 13.81], [-4.51, 4.51, 13.81], [-4.51, 4.51, 17.0], [-2.26, 6.77, 17.0], [-2.23, 6.74, 20.04], [-4.54, 4.54, 20.32], [-4.91, 4.99, 23.35], [-2.12, 6.75, 23.35], [-6.76, 6.77, 7.55], [-9.02, 4.51, 7.38], [-9.01, 4.52, 10.59], [-6.77, 6.77, 10.65], [2.26, 2.26, 13.81], [0.0, 0.0, 13.81], [0.0, 0.0, 17.0], [2.26, 2.26, 17.0], [2.18, 2.31, 20.12], [-4.43, 8.92, 20.25], [-4.34, 8.8, 23.66], [1.91, 2.54, 23.45], [-2.25, 2.26, 7.55], [0.01, 4.51, 7.38], [0.01, 4.52, 10.59], [-2.25, 2.26, 10.65], [-2.26, 2.26, 13.81], [0.0, 4.51, 13.81], [0.0, 4.51, 17.0], [-2.26, 2.26, 17.0], [-2.2, 2.17, 20.15], [-0.04, 4.54, 20.16], [-0.2, 4.6, 23.5], [-2.03, 1.98, 23.19], [-5.24, 7.39, 42.83], [2.54, 4.12, 43.02], [-1.2, 1.09, 42.25], [-2.53, 2.42, 42.19], [-4.04, 8.45, 40.33], [-0.86, 0.75, 40.37], [-0.08, 2.23, 39.5], [-1.41, 3.56, 39.5], [-5.16, 7.31, 37.69], [2.53, 4.13, 37.68], [-1.22, 1.11, 36.8], [-2.55, 2.44, 36.81], [-4.04, 8.44, 34.99], [-0.85, 0.75, 34.99], [-0.09, 2.24, 34.11], [-1.42, 3.57, 34.11], [-5.16, 7.31, 32.3], [2.53, 4.13, 32.29], [-1.22, 1.11, 31.41], [-2.55, 2.44, 31.42], [-4.04, 8.45, 29.6], [-0.86, 0.75, 29.59], [-0.08, 2.24, 28.74], [-1.39, 3.58, 28.76], [-5.14, 7.29, 26.85], [2.54, 4.12, 26.87], [-1.36, 1.25, 26.23], [-2.62, 2.51, 26.27], [-1.86, 4.01, 42.83], [-3.1, 5.25, 43.02], [-2.33, 6.73, 42.25], [-3.66, 8.06, 42.19], [-0.66, 5.06, 40.33], [-1.98, 6.39, 40.37], [-5.72, 3.36, 39.5], [-7.05, 4.69, 39.5], [-1.78, 3.93, 37.69], [-3.11, 5.26, 37.68], [-2.34, 6.75, 36.8], [-3.67, 8.08, 36.81], [-0.65, 5.06, 34.99], [-1.98, 6.39, 34.99], [-5.73, 3.37, 34.11], [-7.06, 4.7, 34.11], [-1.78, 3.93, 32.3], [-3.11, 5.26, 32.29], [-2.34, 6.75, 31.41], [-3.67, 8.08, 31.42], [-0.65, 5.05, 29.63], [-1.98, 6.38, 29.63], [-5.76, 3.36, 28.78], [-7.07, 4.7, 28.73], [-1.73, 3.96, 26.91], [-3.04, 5.3, 26.95], [-2.43, 6.84, 26.13], [-3.71, 8.11, 26.03], [-7.5, 5.14, 42.83], [0.28, 1.87, 43.02], [1.05, 3.35, 42.25], [-0.28, 4.68, 42.19], [-6.3, 6.19, 40.33], [1.4, 3.0, 40.37], [2.17, 4.49, 39.5], [0.84, 5.82, 39.5], [-7.42, 5.06, 37.69], [0.27, 1.88, 37.68], [1.04, 3.37, 36.8], [-0.29, 4.7, 36.81], [-6.29, 6.19, 34.99], [1.4, 3.0, 34.99], [2.17, 4.49, 34.11], [0.84, 5.82, 34.11], [-7.42, 5.06, 32.3], [0.27, 1.88, 32.29], [1.04, 3.37, 31.41], [-0.29, 4.7, 31.42], [-6.28, 6.18, 29.6], [1.41, 2.99, 29.6], [2.16, 4.49, 28.74], [0.83, 5.8, 28.76], [-7.4, 5.03, 26.85], [0.29, 1.86, 26.87], [1.01, 3.4, 26.11], [-0.26, 4.67, 26.01], [0.4, 6.26, 42.83], [-5.36, 2.99, 43.02], [-4.59, 4.48, 42.25], [-5.92, 5.81, 42.19], [-2.92, 2.81, 40.33], [-4.24, 4.13, 40.37], [-3.47, 5.61, 39.5], [-4.8, 6.95, 39.5], [0.48, 6.19, 37.69], [-5.37, 3.0, 37.68], [-4.6, 4.49, 36.8], [-5.93, 5.82, 36.81], [-2.91, 2.8, 34.99], [-4.24, 4.13, 34.99], [-3.47, 5.62, 34.11], [-4.8, 6.95, 34.11], [0.48, 6.19, 32.3], [-5.37, 3.0, 32.29], [-4.6, 4.49, 31.41], [-5.93, 5.82, 31.42], [-2.89, 2.79, 29.59], [-4.24, 4.13, 29.58], [-3.47, 5.65, 28.77], [-4.81, 6.96, 28.73], [0.44, 6.13, 26.91], [-5.41, 2.93, 26.96], [-4.58, 4.47, 26.43], [-5.82, 5.71, 26.12]], "relaxed_positions_A": [[-2.25, 6.77, 7.55], [-4.51, 4.51, 7.38], [-4.5, 4.52, 10.59], [-2.25, 6.77, 10.65], [-2.26, 6.77, 13.81], [-4.51, 4.51, 13.81], [-4.51, 4.51, 17.0], [-2.26, 6.77, 17.0], [-2.23, 6.73, 20.07], [-4.54, 4.52, 20.28], [-4.95, 4.93, 23.33], [-2.2, 6.69, 23.33], [-6.76, 6.77, 7.55], [-9.02, 4.51, 7.38], [-9.01, 4.52, 10.59], [-6.77, 6.77, 10.65], [2.26, 2.26, 13.81], [0.0, 0.0, 13.81], [0.0, 0.0, 17.0], [2.26, 2.26, 17.0], [2.18, 2.31, 20.16], [-4.43, 8.93, 20.21], [-4.33, 8.8, 23.71], [1.93, 2.54, 23.42], [-2.25, 2.26, 7.55], [0.01, 4.51, 7.38], [0.01, 4.52, 10.59], [-2.25, 2.26, 10.65], [-2.26, 2.26, 13.81], [0.0, 4.51, 13.81], [0.0, 4.51, 17.0], [-2.26, 2.26, 17.0], [-2.2, 2.18, 20.14], [-0.04, 4.53, 20.14], [-0.18, 4.62, 23.57], [-2.02, 1.97, 23.17], [-5.24, 7.4, 42.87], [2.54, 4.13, 43.06], [-1.2, 1.1, 42.29], [-2.53, 2.43, 42.23], [-4.04, 8.46, 40.38], [-0.86, 0.76, 40.41], [-0.08, 2.24, 39.54], [-1.41, 3.57, 39.54], [-5.16, 7.32, 37.73], [2.53, 4.14, 37.72], [-1.22, 1.12, 36.84], [-2.55, 2.45, 36.85], [-4.04, 8.45, 35.04], [-0.85, 0.75, 35.03], [-0.09, 2.24, 34.15], [-1.42, 3.57, 34.15], [-5.16, 7.32, 32.34], [2.53, 4.14, 32.34], [-1.22, 1.12, 31.46], [-2.55, 2.45, 31.46], [-4.04, 8.45, 29.64], [-0.86, 0.76, 29.63], [-0.08, 2.25, 28.77], [-1.39, 3.58, 28.79], [-5.14, 7.3, 26.88], [2.55, 4.12, 26.91], [-1.35, 1.25, 26.27], [-2.61, 2.51, 26.29], [-1.86, 4.01, 42.87], [-3.1, 5.26, 43.06], [-2.33, 6.74, 42.29], [-3.66, 8.07, 42.23], [-0.66, 5.07, 40.38], [-1.98, 6.4, 40.41], [-5.72, 3.36, 39.54], [-7.05, 4.7, 39.54], [-1.78, 3.94, 37.73], [-3.11, 5.27, 37.72], [-2.34, 6.76, 36.84], [-3.67, 8.09, 36.85], [-0.65, 5.06, 35.04], [-1.98, 6.39, 35.03], [-5.73, 3.37, 34.15], [-7.06, 4.7, 34.15], [-1.78, 3.94, 32.34], [-3.11, 5.27, 32.34], [-2.34, 6.76, 31.46], [-3.67, 8.09, 31.46], [-0.65, 5.06, 29.66], [-1.98, 6.39, 29.67], [-5.76, 3.37, 28.81], [-7.07, 4.7, 28.76], [-1.73, 3.96, 26.93], [-3.04, 5.3, 26.99], [-2.43, 6.84, 26.17], [-3.7, 8.11, 26.05], [-7.5, 5.14, 42.87], [0.28, 1.87, 43.06], [1.05, 3.36, 42.29], [-0.28, 4.69, 42.23], [-6.3, 6.2, 40.38], [1.4, 3.01, 40.41], [2.17, 4.49, 39.54], [0.84, 5.83, 39.54], [-7.42, 5.06, 37.73], [0.27, 1.88, 37.72], [1.04, 3.37, 36.84], [-0.29, 4.7, 36.85], [-6.29, 6.19, 35.04], [1.4, 3.01, 35.03], [2.17, 4.5, 34.15], [0.84, 5.83, 34.15], [-7.42, 5.06, 32.34], [0.27, 1.88, 32.34], [1.04, 3.37, 31.46], [-0.29, 4.7, 31.46], [-6.28, 6.18, 29.63], [1.41, 3.0, 29.64], [2.16, 4.49, 28.77], [0.83, 5.81, 28.79], [-7.4, 5.04, 26.88], [0.29, 1.87, 26.91], [1.01, 3.41, 26.17], [-0.26, 4.67, 26.04], [0.4, 6.27, 42.87], [-5.36, 3.0, 43.06], [-4.59, 4.49, 42.29], [-5.92, 5.81, 42.23], [-2.92, 2.82, 40.38], [-4.24, 4.14, 40.41], [-3.47, 5.62, 39.54], [-4.8, 6.95, 39.54], [0.48, 6.19, 37.73], [-5.37, 3.01, 37.72], [-4.6, 4.5, 36.84], [-5.93, 5.83, 36.85], [-2.91, 2.81, 35.04], [-4.24, 4.14, 35.03], [-3.47, 5.63, 34.15], [-4.8, 6.96, 34.15], [0.48, 6.19, 32.34], [-5.37, 3.01, 32.34], [-4.6, 4.5, 31.46], [-5.93, 5.83, 31.46], [-2.9, 2.8, 29.63], [-4.24, 4.14, 29.62], [-3.47, 5.66, 28.81], [-4.8, 6.97, 28.76], [0.45, 6.14, 26.94], [-5.4, 2.94, 26.99], [-4.58, 4.48, 26.45], [-5.82, 5.72, 26.15]], "largest_force_eV_per_A": 0.036}, "run_times": ["structure search with the learned potential PET-MAD and D3 (148 atoms): 318 s on 16 vCPUs (AMD EPYC).", "r²SCAN+rVV10 potentials and edges of a bulk crystal in our DFT code, 2 runs (2 to 4 atoms): 4 to 7 s each on 16 vCPUs (AMD EPYC, Intel Xeon).", "HSE06 band edges of a bulk crystal in our DFT code, 2 runs (2 to 4 atoms): 5 to 8 s each on 16 vCPUs (AMD EPYC, Intel Xeon).", "r²SCAN+rVV10 relaxation of a slab in our DFT code, 3 runs (36 to 148 atoms): 33 to 757 s each on 16 vCPUs (Intel Xeon).", "r²SCAN+rVV10 single point of a slab in our DFT code, 3 runs (36 to 148 atoms): 30 to 157 s each on 16 vCPUs (Intel Xeon)."]}